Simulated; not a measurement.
{"material": "Fdd2 Ba₃P₄(110) on Fm-3m CrN(100)", "family": "junctions of semiconductors and insulators", "design": {"substrate": "CrN", "film": "Ba3P4", "fit": 1}, "method": "One abrupt interface between two stoichiometric slabs in vacuum, at 0 K, with the film strained to the substrate. Indices are on the axes of each space group's standard setting. Each crystal was relaxed beforehand in r²SCAN+rVV10 in VASP. The learned potential PET-MAD ranked its faces and endings, and with D3 chose the arrangement, and but for magnetic metals and some other magnets set the film's thinning and inner displacements and each slab's far face, which DFT holds as they are. r²SCAN+rVV10 in our DFT code (PAW, 480 eV, dipole correction) relaxed up to 6 Å on each side of the interface, and the same atoms of each slab alone, for up to three pairs of endings. The values are those of the pair with the highest work of separation less the cost of its two cuts, which is the potential's less what the bare slabs gain in DFT. Band edges are those of the unstrained bulk crystals in HSE06, plus any spin–orbit shift from r²SCAN in VASP, lined up by the atoms' potentials in each slab's middle, and followed to the interface along any field there.", "check_against_measurements": {"summary": "The valence offsets were compared with published measurements on 103 pairs, whatever face was measured, and the conduction offsets on 40, many of them derived from measured gaps. They were 0.91 and 0.93 eV off (root mean square). Half of the valence offsets were within 0.38 eV, but 19 missed by over 1 eV, and the worst by 3.9 eV. Sorted afterwards, those with a face that is said to be made neutral by a partly filled plane, or with a warning of a field, did no better than predicting no change, and those with a gap of over 6 eV were about 1.2 eV off. The work and the dipole are unchecked. About a fifth of the library was added after this comparison: most of its magnets, ordered alloys and semimetals, every crystal of over 24 atoms, and those with Pr, Nd or a noble gas.", "properties": {"valence offset": {"bar": "missed, with a mean error in a change of 0.92 eV, against a bar of 0.35 and 1.76 for predicting no change", "least_change_taken_as_resolved": "0.95 eV"}, "conduction offset": {"bar": "missed, with a mean error in a change of 0.70 eV, against a bar of 0.35 and 1.42 for predicting no change", "least_change_taken_as_resolved": "0.95 eV"}}}, "known_limit": "Our DFT code often warns that a k-mesh, which is shifted off Γ, lacks the crystal's symmetry. For 107 bulk crystals with that warning, the HSE06 gaps were within 0.1 eV of VASP's. Its effect on the slabs is untested.", "warnings": ["Real CrN has another antiferromagnetic order than this one.", "HSE06 can miss a magnet's gap by over 1 eV. It makes those of iron(III)'s and chromium(III)'s oxides too wide, and those of manganese(II)'s compounds too narrow.", "Nothing tests how far the two crystals would react in time, or whether this interface could be grown. Other faces, endings or oxygen contents can give very different values."], "substrate": {"formula": "CrN", "space_group": "Fm-3m", "lattice_lengths_A": [4.15, 4.15, 4.15], "face": "(100)", "cells_in_the_ending": 1, "outer_planes_before_relaxing": "Cr₂N₂, Cr₂N₂ at 2.1 Å", "on_the_relaxed_bare_face": "each element's outermost atom lies at a depth of 0.0 Å for N and 0.1 Å for Cr", "space_group_note": "The group is that without the spins. The cell was relaxed in a magnetic order of lower symmetry.", "hse06_gap_eV": 1.62, "r2scan_rvv10_gap_without_spin_orbit_coupling_eV": 0.29, "spin_orbit_coupling_included": false, "bare_ionisation_energy_eV": 4.92, "bare_electron_affinity_eV": 3.3}, "film": {"formula": "Ba3P4", "space_group": "Fdd2", "lattice_lengths_A": [14.824, 18.217, 6.184], "face": "(110)", "cells_in_the_ending": 1, "outer_planes_before_relaxing": "P, Ba₂ at 0.7 Å, P₃ at 1.8 Å, Ba₂ at 2.6 Å", "on_the_relaxed_bare_face": "each element's outermost atom lies at a depth of 0.0 Å for P and 0.6 Å for Ba", "note": "The lattice lengths are the unstrained crystal's, and the bare levels the strained film's.", "hse06_gap_eV": 1.07, "r2scan_rvv10_gap_without_spin_orbit_coupling_eV": 0.64, "spin_orbit_coupling_included": true, "bare_ionisation_energy_eV": 3.31, "bare_electron_affinity_eV": 2.24}, "fit": "1 cell of Ba₃P₄(110) on 4 of CrN(100), with [001] along [011], in 68.8 Å² and 232 atoms; the film is strained by −1.8% and −3.5% in the plane and +1.8% along its normal", "values": {"valence_offset_eV": 0.62, "conduction_offset_eV": 0.07, "work_of_separation_J_per_m2": 0.83, "shortest_distance_across_A": 2.48, "interface_dipole_eV": -0.99, "alignment": "between types I and II, as the two conduction edges are nearly level"}, "standard_errors": {}, "definitions": {"valence_offset_eV": "The film's valence edge less the substrate's.", "conduction_offset_eV": "The film's conduction edge less the substrate's.", "work_of_separation_J_per_m2": "The energy to part the interface into two relaxed slabs, with the film still strained.", "shortest_distance_across_A": "The shortest distance between an atom of the substrate and one of the film.", "interface_dipole_eV": "How far joining raises the film's levels against the substrate's, from where a common vacuum level puts them."}, "search": ["the learned potential PET-MAD, with D3's dispersion, relaxed 32 placings, and has a work of separation of 0.56 J/m² for this one", "CrN ends, before relaxing and in one cell of its face, in Cr₂N₂, Cr₂N₂ at 2.1 Å", "Ba₃P₄ ends, before relaxing and in one cell of its face, in P, Ba₂ at 0.7 Å, P₃ at 1.8 Å, Ba₂ at 2.6 Å", "the potential has no spin, and was given Al in place of Cr", "in the search, magnetic CrN kept its bulk's structure throughout"], "other_endings": [], "bonding": "shortest distance across 2.48 Å (P–N, the film's atom first); contacts within 1.17 times their covalent radii and 0.7 Å of both atoms' shortest: P–Cr 2.9 per nm² at 2.58–2.59 Å, Ba–N 2.9 per nm² at 2.87–2.89 Å, Ba–Cr 2.9 per nm² at 3.36–3.40 Å", "magnetism": ["bulk CrN is antiferromagnetic, with 2.8 µB on Cr, which came lowest from 3 collinear starts in VASP's r²SCAN before it was relaxed, by 23 meV for each magnetic atom; longer and non-collinear orders weren't tried, and the real crystal's may differ", "in our DFT code's spheres, which differ from VASP's, its magnetic atoms nearest the interface have 2.2 to 2.4 µB on Cr, against 2.3 µB on Cr at the bare face; inside the slab they have 2.3 to 2.4 µB on Cr", "CrN's cells are counted as magnetic ones, and its slab's moments needn't cancel", "with spins started as in the bulk, the joined cell has 0.0 µB, and its parts 0.0"], "moments_of_the_structures_atoms_bohr_magnetons": [2.42, -0.0, -2.42, 0.0, 2.35, 0.04, -2.35, -0.04, 2.37, -0.0, -2.37, 0.0, 2.36, -0.0, -2.36, 0.0, 2.36, 0.0, -2.37, -0.0, 2.36, -0.0, -2.36, -0.0, 2.37, 0.0, -2.37, 0.0, 2.32, 0.0, -2.37, -0.0, 2.35, -0.01, -2.35, -0.01, 2.33, -0.03, -2.23, 0.01, 2.32, 0.01, -2.29, 0.01, 2.42, -0.0, -2.42, 0.0, 2.35, 0.04, -2.35, -0.04, 2.37, -0.0, -2.37, 0.0, 2.36, -0.0, -2.36, 0.0, 2.37, 0.0, -2.37, -0.0, 2.36, 0.0, -2.36, 0.0, 2.37, -0.0, -2.37, -0.0, 2.35, 0.0, -2.35, -0.0, 2.34, -0.0, -2.35, 0.0, 2.31, -0.01, -2.31, 0.04, 2.29, -0.01, -2.34, 0.01, 2.42, -0.0, -2.42, 0.0, 2.35, 0.04, -2.35, -0.04, 2.37, -0.0, -2.37, 0.0, 2.36, -0.0, -2.36, 0.0, 2.37, 0.0, -2.37, -0.0, 2.36, -0.0, -2.36, -0.0, 2.37, 0.0, -2.37, -0.0, 2.33, 0.0, -2.36, -0.0, 2.35, -0.01, -2.36, -0.01, 2.32, -0.04, -2.27, 0.02, 2.34, 0.0, -2.35, 0.01, 2.42, -0.0, -2.42, 0.0, 2.35, 0.04, -2.35, -0.04, 2.37, -0.0, -2.37, 0.0, 2.36, -0.0, -2.36, 0.0, 2.37, 0.0, -2.37, -0.0, 2.37, 0.0, -2.36, 0.0, 2.37, -0.0, -2.37, 0.0, 2.36, -0.0, -2.36, -0.0, 2.36, -0.01, -2.35, 0.0, 2.32, -0.04, -2.3, 0.04, 2.25, -0.02, -2.24, 0.0, 0.0, -0.0, -0.0, 0.0, -0.0, -0.0, -0.0, 0.0, -0.0, -0.0, -0.0, -0.0, -0.0, 0.0, -0.0, 0.0, -0.0, -0.0, 0.0, -0.0, 0.0, -0.0, 0.0, -0.0, -0.0, 0.0, 0.0, -0.0, 0.0, -0.0, 0.0, 0.0, 0.0, 0.0, -0.0, -0.0, 0.0, -0.0, 0.0, -0.0, 0.0, 0.0, -0.0, 0.0, -0.0, 0.0, -0.0, 0.0, 0.0, 0.0, -0.0, 0.0, -0.0, 0.0, -0.0, 0.0], "structure": {"cell_A": [[5.971, 0.0, 0.0], [0.0, 11.531, 0.0], [0.0, 0.0, 60.48]], "symbols": "Cr N Cr N Cr N Cr N Cr N Cr N Cr N Cr N Cr N Cr N Cr N Cr N Cr N Cr N Cr N Cr N Cr N Cr N Cr N Cr N Cr N Cr N Cr N Cr N Cr N Cr N Cr N Cr N Cr N Cr N Cr N Cr N Cr N Cr N Cr N Cr N Cr N Cr N Cr N Cr N Cr N Cr N Cr N Cr N Cr N Cr N Cr N Cr N Cr N Cr N Cr N Cr N Cr N Cr N Cr N Cr N Cr N Cr N Cr N Cr N Cr N Cr N Cr N Cr N Cr N Cr N Cr N Cr N Cr N Cr N Cr N Cr N Cr N Cr N Cr N Cr N Cr N Cr N Cr N Cr N Cr N Cr N Cr N Cr N Cr N Cr N Cr N Cr N P Ba Ba P P P Ba Ba P P P Ba Ba P P Ba Ba P P P Ba Ba P P P Ba Ba P P Ba Ba P P P Ba Ba P P P Ba Ba P P Ba Ba P P P Ba Ba P P P Ba Ba P", "substrate_atoms": 176, "positions_from_the_learned_potential_A": [[2.99, 1.84, 7.29], [1.49, 3.28, 7.29], [2.99, 4.72, 7.29], [1.49, 0.4, 7.29], [1.49, 3.38, 9.36], [2.99, 4.83, 9.36], [1.49, 0.5, 9.36], [2.99, 1.94, 9.36], [2.99, 4.93, 11.44], [1.49, 0.61, 11.44], [2.99, 2.05, 11.44], [1.49, 3.49, 11.44], [1.49, 0.71, 13.51], [2.99, 2.15, 13.51], [1.49, 3.59, 13.51], [2.99, 5.03, 13.51], [2.99, 2.26, 15.58], [1.49, 3.7, 15.58], [2.99, 5.14, 15.58], [1.49, 0.82, 15.58], [1.49, 3.8, 17.65], [2.99, 5.24, 17.65], [1.49, 0.92, 17.65], [2.99, 2.36, 17.65], [2.99, 5.35, 19.73], [1.49, 1.02, 19.73], [2.99, 2.47, 19.73], [1.49, 3.91, 19.73], [1.49, 1.13, 21.8], [2.99, 2.57, 21.8], [1.49, 4.01, 21.8], [2.99, 5.45, 21.8], [2.99, 2.67, 23.87], [1.49, 4.12, 23.87], [2.99, 5.56, 23.87], [1.49, 1.23, 23.87], [1.49, 4.22, 25.94], [2.99, 5.66, 25.94], [1.49, 1.34, 25.94], [2.99, 2.78, 25.94], [0.0, 0.0, 28.02], [1.49, 1.44, 28.02], [0.0, 2.88, 28.02], [1.49, 4.32, 28.02], [2.99, 7.6, 7.29], [1.49, 9.05, 7.29], [2.99, 10.49, 7.29], [1.49, 6.16, 7.29], [1.49, 9.15, 9.36], [2.99, 10.59, 9.36], [1.49, 6.27, 9.36], [2.99, 7.71, 9.36], [2.99, 10.7, 11.44], [1.49, 6.37, 11.44], [2.99, 7.81, 11.44], [1.49, 9.25, 11.44], [1.49, 6.48, 13.51], [2.99, 7.92, 13.51], [1.49, 9.36, 13.51], [2.99, 10.8, 13.51], [2.99, 8.02, 15.58], [1.49, 9.46, 15.58], [2.99, 10.9, 15.58], [1.49, 6.58, 15.58], [1.49, 9.57, 17.65], [2.99, 11.01, 17.65], [1.49, 6.68, 17.65], [2.99, 8.13, 17.65], [2.99, 11.11, 19.73], [1.49, 6.79, 19.73], [2.99, 8.23, 19.73], [1.49, 9.67, 19.73], [1.49, 6.89, 21.8], [2.99, 8.34, 21.8], [1.49, 9.78, 21.8], [2.99, 11.22, 21.8], [2.99, 8.44, 23.87], [1.49, 9.88, 23.87], [2.99, 11.32, 23.87], [1.49, 7.0, 23.87], [1.49, 9.99, 25.94], [2.99, 11.43, 25.94], [1.49, 7.1, 25.94], [2.99, 8.54, 25.94], [0.0, 5.77, 28.02], [1.49, 7.21, 28.02], [0.0, 8.65, 28.02], [1.49, 10.09, 28.02], [5.97, 1.84, 7.29], [4.48, 3.28, 7.29], [5.97, 4.72, 7.29], [4.48, 0.4, 7.29], [4.48, 3.38, 9.36], [5.97, 4.83, 9.36], [4.48, 0.5, 9.36], [5.97, 1.94, 9.36], [5.97, 4.93, 11.44], [4.48, 0.61, 11.44], [5.97, 2.05, 11.44], [4.48, 3.49, 11.44], [4.48, 0.71, 13.51], [5.97, 2.15, 13.51], [4.48, 3.59, 13.51], [5.97, 5.03, 13.51], [5.97, 2.26, 15.58], [4.48, 3.7, 15.58], [5.97, 5.14, 15.58], [4.48, 0.82, 15.58], [4.48, 3.8, 17.65], [5.97, 5.24, 17.65], [4.48, 0.92, 17.65], [5.97, 2.36, 17.65], [5.97, 5.35, 19.73], [4.48, 1.02, 19.73], [5.97, 2.47, 19.73], [4.48, 3.91, 19.73], [4.48, 1.13, 21.8], [5.97, 2.57, 21.8], [4.48, 4.01, 21.8], [5.97, 5.45, 21.8], [5.97, 2.67, 23.87], [4.48, 4.12, 23.87], [5.97, 5.56, 23.87], [4.48, 1.23, 23.87], [4.48, 4.22, 25.94], [5.97, 5.66, 25.94], [4.48, 1.34, 25.94], [5.97, 2.78, 25.94], [2.99, 11.53, 28.02], [4.48, 1.44, 28.02], [2.99, 2.88, 28.02], [4.48, 4.32, 28.02], [5.97, 7.6, 7.29], [4.48, 9.05, 7.29], [5.97, 10.49, 7.29], [4.48, 6.16, 7.29], [4.48, 9.15, 9.36], [5.97, 10.59, 9.36], [4.48, 6.27, 9.36], [5.97, 7.71, 9.36], [5.97, 10.7, 11.44], [4.48, 6.37, 11.44], [5.97, 7.81, 11.44], [4.48, 9.25, 11.44], [4.48, 6.48, 13.51], [5.97, 7.92, 13.51], [4.48, 9.36, 13.51], [5.97, 10.8, 13.51], [5.97, 8.02, 15.58], [4.48, 9.46, 15.58], [5.97, 10.9, 15.58], [4.48, 6.58, 15.58], [4.48, 9.57, 17.65], [5.97, 11.01, 17.65], [4.48, 6.68, 17.65], [5.97, 8.13, 17.65], [5.97, 11.11, 19.73], [4.48, 6.79, 19.73], [5.97, 8.23, 19.73], [4.48, 9.67, 19.73], [4.48, 6.89, 21.8], [5.97, 8.34, 21.8], [4.48, 9.78, 21.8], [5.97, 11.22, 21.8], [5.97, 8.44, 23.87], [4.48, 9.88, 23.87], [5.97, 11.32, 23.87], [4.48, 7.0, 23.87], [4.48, 9.99, 25.94], [5.97, 11.43, 25.94], [4.48, 7.1, 25.94], [5.97, 8.54, 25.94], [2.99, 5.77, 28.02], [4.48, 7.21, 28.02], [2.99, 8.65, 28.02], [4.48, 10.09, 28.02], [5.4, 10.02, 53.19], [5.23, 7.04, 52.46], [0.68, 1.2, 52.5], [0.72, 9.67, 51.47], [3.78, 2.13, 51.48], [5.05, 3.94, 51.56], [2.12, 4.41, 50.23], [3.65, 10.43, 50.62], [5.1, 5.37, 49.73], [3.67, 7.07, 49.77], [0.64, 11.05, 49.58], [0.73, 7.99, 48.61], [5.17, 2.29, 48.53], [5.22, 10.68, 47.88], [2.23, 3.13, 47.36], [2.2, 11.49, 46.72], [3.72, 5.85, 46.62], [3.59, 2.76, 45.65], [0.76, 6.71, 45.59], [2.11, 8.46, 45.57], [5.12, 9.2, 44.69], [0.62, 3.43, 44.69], [2.11, 9.94, 43.82], [0.77, 0.17, 43.79], [3.59, 4.11, 43.74], [3.72, 1.02, 42.76], [2.19, 6.92, 42.67], [2.23, 3.74, 42.03], [5.22, 7.72, 41.51], [5.18, 4.55, 40.86], [0.73, 10.44, 40.77], [0.61, 7.35, 39.8], [3.75, 11.3, 39.74], [5.1, 1.52, 39.72], [2.13, 2.27, 38.84], [3.61, 8.03, 38.84], [5.09, 3.01, 37.97], [3.75, 4.76, 37.94], [0.61, 8.71, 37.89], [0.73, 5.62, 36.91], [5.18, 11.51, 36.82], [5.22, 8.33, 36.18], [2.2, 0.73, 35.69], [2.17, 9.13, 34.98], [3.68, 3.45, 34.94], [3.62, 0.36, 34.01], [0.67, 4.36, 33.79], [2.08, 6.06, 33.84], [5.08, 7.0, 33.26], [0.65, 0.98, 32.92], [2.05, 7.48, 31.99], [0.79, 9.27, 32.03], [3.67, 1.71, 32.19], [3.71, 10.19, 31.08], [2.3, 4.39, 31.1], [2.37, 1.4, 30.35]], "relaxed_positions_A": [[2.99, 1.84, 7.29], [1.49, 3.28, 7.29], [2.99, 4.72, 7.29], [1.49, 0.4, 7.29], [1.49, 3.38, 9.36], [2.99, 4.83, 9.36], [1.49, 0.5, 9.36], [2.99, 1.94, 9.36], [2.99, 4.93, 11.44], [1.49, 0.61, 11.44], [2.99, 2.05, 11.44], [1.49, 3.49, 11.44], [1.49, 0.71, 13.51], [2.99, 2.15, 13.51], [1.49, 3.59, 13.51], [2.99, 5.03, 13.51], [2.99, 2.26, 15.58], [1.49, 3.7, 15.58], [2.99, 5.14, 15.58], [1.49, 0.82, 15.58], [1.49, 3.8, 17.65], [2.99, 5.24, 17.65], [1.49, 0.92, 17.65], [2.99, 2.36, 17.65], [2.99, 5.35, 19.73], [1.49, 1.02, 19.73], [2.99, 2.47, 19.73], [1.49, 3.91, 19.73], [1.49, 1.13, 21.8], [2.99, 2.57, 21.8], [1.49, 4.01, 21.8], [2.99, 5.45, 21.8], [2.98, 2.66, 23.87], [1.49, 4.12, 23.87], [2.98, 5.56, 23.85], [1.49, 1.23, 23.82], [1.5, 4.21, 25.96], [2.98, 5.64, 25.95], [1.5, 1.35, 25.9], [2.99, 2.78, 25.94], [0.0, 0.01, 27.93], [1.44, 1.44, 27.85], [-0.02, 2.89, 27.93], [1.5, 4.32, 28.07], [2.99, 7.6, 7.29], [1.49, 9.05, 7.29], [2.99, 10.49, 7.29], [1.49, 6.16, 7.29], [1.49, 9.15, 9.36], [2.99, 10.59, 9.36], [1.49, 6.27, 9.36], [2.99, 7.71, 9.36], [2.99, 10.7, 11.44], [1.49, 6.37, 11.44], [2.99, 7.81, 11.44], [1.49, 9.25, 11.44], [1.49, 6.48, 13.51], [2.99, 7.92, 13.51], [1.49, 9.36, 13.51], [2.99, 10.8, 13.51], [2.99, 8.02, 15.58], [1.49, 9.46, 15.58], [2.99, 10.9, 15.58], [1.49, 6.58, 15.58], [1.49, 9.57, 17.65], [2.99, 11.01, 17.65], [1.49, 6.68, 17.65], [2.99, 8.13, 17.65], [2.99, 11.11, 19.73], [1.49, 6.79, 19.73], [2.99, 8.23, 19.73], [1.49, 9.67, 19.73], [1.49, 6.89, 21.8], [2.99, 8.34, 21.8], [1.49, 9.78, 21.8], [2.99, 11.22, 21.8], [2.98, 8.45, 23.85], [1.49, 9.88, 23.85], [2.99, 11.32, 23.87], [1.49, 7.0, 23.86], [1.5, 10.01, 25.95], [2.99, 11.42, 25.93], [1.49, 7.12, 25.92], [2.99, 8.52, 25.95], [-0.01, 5.79, 27.93], [1.49, 7.21, 27.98], [0.02, 8.67, 27.97], [1.5, 10.09, 27.98], [5.97, 1.84, 7.29], [4.48, 3.28, 7.29], [5.97, 4.72, 7.29], [4.48, 0.4, 7.29], [4.48, 3.38, 9.36], [5.97, 4.83, 9.36], [4.48, 0.5, 9.36], [5.97, 1.94, 9.36], [5.97, 4.93, 11.44], [4.48, 0.61, 11.44], [5.97, 2.05, 11.44], [4.48, 3.49, 11.44], [4.48, 0.71, 13.51], [5.97, 2.15, 13.51], [4.48, 3.59, 13.51], [5.97, 5.03, 13.51], [5.97, 2.26, 15.58], [4.48, 3.7, 15.58], [5.97, 5.14, 15.58], [4.48, 0.82, 15.58], [4.48, 3.8, 17.65], [5.97, 5.24, 17.65], [4.48, 0.92, 17.65], [5.97, 2.36, 17.65], [5.97, 5.35, 19.73], [4.48, 1.02, 19.73], [5.97, 2.47, 19.73], [4.48, 3.91, 19.73], [4.48, 1.13, 21.8], [5.97, 2.57, 21.8], [4.48, 4.01, 21.8], [5.97, 5.45, 21.8], [5.97, 2.67, 23.86], [4.48, 4.12, 23.87], [5.97, 5.55, 23.86], [4.48, 1.23, 23.83], [4.47, 4.22, 25.95], [5.97, 5.64, 25.97], [4.47, 1.34, 25.93], [5.96, 2.77, 25.95], [2.96, 11.64, 28.01], [4.51, 1.44, 27.92], [2.97, 2.79, 28.04], [4.46, 4.33, 28.06], [5.97, 7.6, 7.29], [4.48, 9.05, 7.29], [5.97, 10.49, 7.29], [4.48, 6.16, 7.29], [4.48, 9.15, 9.36], [5.97, 10.59, 9.36], [4.48, 6.27, 9.36], [5.97, 7.71, 9.36], [5.97, 10.7, 11.44], [4.48, 6.37, 11.44], [5.97, 7.81, 11.44], [4.48, 9.25, 11.44], [4.48, 6.48, 13.51], [5.97, 7.92, 13.51], [4.48, 9.36, 13.51], [5.97, 10.8, 13.51], [5.97, 8.02, 15.58], [4.48, 9.46, 15.58], [5.97, 10.9, 15.58], [4.48, 6.58, 15.58], [4.48, 9.57, 17.65], [5.97, 11.01, 17.65], [4.48, 6.68, 17.65], [5.97, 8.13, 17.65], [5.97, 11.11, 19.73], [4.48, 6.79, 19.73], [5.97, 8.23, 19.73], [4.48, 9.67, 19.73], [4.48, 6.89, 21.8], [5.97, 8.34, 21.8], [4.48, 9.78, 21.8], [5.97, 11.22, 21.8], [5.97, 8.45, 23.86], [4.48, 9.88, 23.87], [5.97, 11.32, 23.85], [4.48, 7.0, 23.86], [4.47, 10.0, 25.97], [5.96, 11.4, 25.96], [4.48, 7.12, 25.93], [5.97, 8.53, 25.98], [3.0, 5.83, 27.89], [4.48, 7.2, 28.0], [2.96, 8.63, 27.89], [4.46, 10.09, 28.06], [5.42, 10.0, 53.07], [5.26, 7.02, 52.34], [0.71, 1.18, 52.38], [0.75, 9.65, 51.35], [3.81, 2.12, 51.36], [5.07, 3.92, 51.44], [2.14, 4.39, 50.11], [3.68, 10.41, 50.5], [5.12, 5.35, 49.61], [3.7, 7.05, 49.65], [0.67, 11.03, 49.46], [0.75, 7.97, 48.49], [5.19, 2.28, 48.41], [5.25, 10.66, 47.76], [2.26, 3.11, 47.24], [2.22, 11.47, 46.6], [3.74, 5.83, 46.5], [3.62, 2.74, 45.53], [0.79, 6.69, 45.47], [2.14, 8.44, 45.45], [5.14, 9.19, 44.58], [0.65, 3.42, 44.57], [2.13, 9.93, 43.7], [0.79, 0.15, 43.67], [3.62, 4.1, 43.62], [3.74, 1.01, 42.64], [2.22, 6.9, 42.55], [2.26, 3.72, 41.91], [5.24, 7.71, 41.39], [5.21, 4.53, 40.74], [0.76, 10.42, 40.65], [0.63, 7.34, 39.68], [3.78, 11.29, 39.62], [5.12, 1.5, 39.6], [2.16, 2.25, 38.72], [3.64, 8.01, 38.72], [5.12, 2.99, 37.85], [3.78, 4.74, 37.82], [0.63, 8.69, 37.77], [0.76, 5.6, 36.79], [5.21, 11.49, 36.7], [5.25, 8.32, 36.06], [2.25, 0.71, 35.52], [2.2, 9.13, 34.85], [3.7, 3.44, 34.78], [3.67, 0.38, 33.81], [0.7, 4.36, 33.68], [2.11, 6.07, 33.71], [5.11, 7.0, 33.12], [0.69, 1.01, 32.77], [2.07, 7.49, 31.9], [0.8, 9.3, 31.93], [3.74, 1.73, 31.93], [3.74, 10.13, 30.85], [2.19, 4.46, 30.85], [2.38, 1.42, 30.15]], "largest_force_eV_per_A": 0.073}, "run_times": ["structure search with the learned potential PET-MAD and D3 (232 atoms): 324 s on 16 vCPUs (AMD EPYC).", "r²SCAN+rVV10 potentials and edges of a bulk crystal in our DFT code, 2 runs (4 to 14 atoms): 5 to 18 s each on 16 vCPUs (AMD EPYC, Intel Xeon).", "HSE06 band edges of a bulk crystal in our DFT code, 2 runs (4 to 14 atoms): 19 to 26 s each on 16 vCPUs (AMD EPYC, Intel Xeon).", "r²SCAN+rVV10 relaxation of a slab in our DFT code (232 atoms): 2,176 s on 60 vCPUs (AMD EPYC).", "r²SCAN+rVV10 single point of a slab in our DFT code (232 atoms): 501 s on 60 vCPUs (Intel Xeon).", "r²SCAN+rVV10 relaxation of a slab in our DFT code, 2 runs (56 to 176 atoms): 74 to 542 s each on 16 vCPUs (AMD EPYC, Intel Xeon).", "r²SCAN+rVV10 single point of a slab in our DFT code, 2 runs (56 to 176 atoms): 31 to 131 s each on 16 vCPUs (AMD EPYC, Intel Xeon)."]}